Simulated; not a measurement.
{"property": "how strain changes a point defect's energies", "host": "crystalline InGaZnO4 with Ga and Zn ordered", "formula": "InGaZnO4", "defect": "a vacancy of Zn paired with a vacancy of Zn", "symbol": "v_Zn–v_Zn", "method": "Plane-wave PAW DFT, in a supercell of 168 sites with one k-point away from Γ, Gaussian smearing of 0.01 eV and no symmetry, at 0 K and without vibrations, dispersion or spin–orbit coupling. Each charge starts from its own lowest site, structure and spin, which a search of many sites, rebonded shapes and random moves had found in r²SCAN and HSE06, without strain and with an older build. HSE06 relaxed the atoms to 0.005 eV/Å without strain, and to 0.01 at each strain of the series. DD-r²SCAN and r²SCAN each moved the atoms again, without strain. Each method has its own lattice and elastic constants, and its cutoff's middle is 510 eV in HSE06, 570 eV in DD-r²SCAN and 570 eV in r²SCAN. DD-r²SCAN is a dielectric-dependent global hybrid on r²SCAN, whose 24.7% of exact exchange is the inverse of r²SCAN's optical permittivity. Each relaxed cell was searched for lower electronic states, with an open shell's net spin held. A strained one starts from the unstrained structure and magnetic order, so another form may come lower under strain. Dipoles come from the stress less the perfect supercell's, averaged over the defect's own symmetry. Charged formation energies have Kumagai and Oba's correction, with r²SCAN's static permittivity and its slope in the strain. Their dipoles take the band edge's own slope, in place of the program's estimated offset.", "known_error": "Against measurements, and as a share of their mean size, HSE06 missed the volumes of 12 dopants in Si, Ge, GaAs and diamond by 20% on average, the pressure shifts of 16 levels in Si, Ge, GaAs and InP by 19%, and the traceless dipoles of 6 defects in Si and diamond by 26%, with every clear sign right. Most of those levels' shifts are largely the band's own. No other host was checked, and so no oxide or nitride.", "definitions": "Strain and stress are positive in tension. The conventional cell's a lies along x and its b in the plane of x and y, and tensors are listed as xx, yy, zz, yz, xz and xy. The elastic dipole is minus the formation energy's slope in the strain, with the atoms' chemical potentials fixed. The relaxation volume is that energy's slope in the pressure, where 1 Å³ is 6.24 meV/GPa. It's the crystal's change of volume at a fixed number of sites. An atom's listed neighbours are only its nearest, and may leave out bonds that are over about a tenth longer. So these volumes and the series leave out the new site that a vacancy's atom may take elsewhere, which its formation volume and enthalpy would include. A charged defect's values depend on where its electrons go, and have the Fermi level tied to the valence band's top unless they name the conduction band. Where a strain splits either edge, dipoles and slopes take its mean, while the series takes the highest valence state and the lowest conduction one. Under biaxial strain the crystal is a film on the named plane with a free face, and under uniaxial stress a bar along the named direction with free sides, both by linear elasticity. The values hold only for the printed form and its copies under the host's symmetry. Any form on an unlike site or along an unlike bond wasn't strained, though it can lie close in energy and have slopes of the other sign.", "notes": ["At the charge -3: In the search this pair lay above its separated parts at every Fermi level, so it isn't bound, and would last only while they can't move.", "By the search it can also take the charge -4 and 0, at which it wasn't strained.", "All the methods share a supercell and k-point that needn't have the host's symmetry. Where an unpaired electron has nearly equal orbitals to choose from, that can pick one or turn the dipole.", "In HSE06 the correction for the charge's images gives +3 Å³ of the relaxation volume of the charge -3, which is less sure for that."], "host_crystal": {"space_group": "P2/m", "a_b_c_Å": {"HSE06": [5.751, 3.292, 8.862], "DD-r²SCAN": [5.718, 3.272, 8.774], "r²SCAN": [5.758, 3.296, 8.828]}, "β_in_HSE06_degrees": 103.1, "volume_per_atom_Å3": {"HSE06": 11.67, "DD-r²SCAN": 11.42, "r²SCAN": 11.65}, "bulk_modulus_GPa": {"HSE06": 171, "DD-r²SCAN": 189, "r²SCAN": 176}, "elastic_constants_in_HSE06_GPa": {"C11": 278, "C12": 146, "C13": 133, "C15": 8, "C22": 283, "C23": 132, "C25": -10, "C33": 206, "C35": 2, "C44": 73, "C46": -11, "C55": 71, "C66": 66}, "band_gap_eV": {"HSE06": 3.03, "DD-r²SCAN": 4.2, "r²SCAN": 1.79}, "gap_under_pressure_meV_per_GPa": {"HSE06": 23.1, "DD-r²SCAN": 23.0, "r²SCAN": 19.7}, "dipole_to_add_per_unit_charge_for_the_conduction_band_in_HSE06_eV": [6.1, 8.3, 1.0, 0.0, 0.0, 0.0]}, "states": [{"charge": -1, "net_spin_μB": 1, "structure_in_HSE06": {"point_group_within_0.04_Å": "1", "in_words": "One O lies between the sites, with 1 O at 1.29 Å and 1 In at 2.27 Å. A site of Zn, which in the perfect crystal has 5 neighbours at a mean 2.06 Å, is empty, with 1 O at 1.53 Å, 2 O at 2.11 to 2.16 Å and 1 O at 2.51 Å from its middle. A site of O, which in the perfect crystal has 4 neighbours at a mean 2.12 Å, is empty, with 3 In at 2.31 Å from its middle. A site of Zn, which in the perfect crystal has 5 neighbours at a mean 2.06 Å, is empty, with 5 O at 2.06 to 2.44 Å from its middle. The host's other largest moves are O by 0.61 Å. The largest moments, in μB, are 0.49 on O and 0.45 on O.", "nearest_atoms_Å": ["O -0.31 0.27 -0.32", "O -0.86 -0.19 0.76", "O 0.10 -2.35 -1.29", "O -1.00 2.75 1.25", "O -0.99 -4.07 1.28", "O 2.22 1.00 1.14", "O 2.23 -2.27 1.10", "In -0.91 -0.80 -2.23", "In 2.17 0.99 -2.31", "In -0.93 2.76 -2.29", "O -0.06 -2.24 3.21", "O -0.04 0.98 3.27"]}, "Bader_charges_and_volumes_in_HSE06": "O -0.36 e and 13.5 Å³; the perfect host's Ga +1.99 e and 8.0 Å³; the perfect host's In +1.98 e and 11.6 Å³; the perfect host's O -1.33 e and 13.1 Å³; the perfect host's Zn +1.35 e and 9.8 Å³", "elastic_dipole_eV": {"HSE06": [6.4, 6.3, -5.1, 2.2, 1.7, -0.4], "DD-r²SCAN": [4.9, 5.6, -7.4, 2.5, 2.3, -0.4], "r²SCAN": [3.5, 3.8, -7.8, 2.4, 2.5, -0.4]}, "relaxation_volume_Å3": {"HSE06": 0.3, "DD-r²SCAN": -0.8, "r²SCAN": -1.6}, "relaxation_volume_with_the_Fermi_level_at_the_conduction_band_Å3": {"HSE06": -3.4, "DD-r²SCAN": -4.5, "r²SCAN": -4.8}, "slopes_of_the_formation_energy": {"meV_per_%_of_biaxial_strain": {"(0 0 1)": {"HSE06": -195, "DD-r²SCAN": -198, "r²SCAN": -172}}, "meV_per_%_of_strain_under_uniaxial_stress": {"[1 0 0]": {"HSE06": -65, "DD-r²SCAN": -57, "r²SCAN": -51}}}}, {"charge": -3, "net_spin_μB": 1, "structure_in_HSE06": {"point_group_within_0.04_Å": "m", "in_words": "A site of Zn, which in the perfect crystal has 5 neighbours at a mean 2.06 Å, is empty, with 4 O at 1.97 to 2.19 Å and 1 O at 2.51 Å from its middle. A site of Zn, which in the perfect crystal has 5 neighbours at a mean 2.06 Å, is empty, with 4 O at 1.98 to 2.19 Å and 1 O at 2.50 Å from its middle. The largest moments, in μB, are 0.90 on O.", "nearest_atoms_Å": ["O -1.01 0.00 0.41", "O 0.07 1.66 -2.03", "O 0.07 -1.67 -2.04", "O -1.11 -3.38 0.48", "O -1.10 3.40 0.49", "O 2.16 1.65 0.37", "O 2.16 -1.64 0.36", "O -0.14 -1.63 2.49", "O -0.14 1.65 2.50"]}, "elastic_dipole_eV": {"HSE06": [4.3, 7.7, -6.9, 0.0, -1.5, 0.0], "DD-r²SCAN": [3.1, 7.0, -8.9, 0.0, -1.2, 0.0], "r²SCAN": [1.2, 4.7, -11.0, 0.0, -0.6, 0.0]}, "relaxation_volume_Å3": {"HSE06": -0.7, "DD-r²SCAN": -1.5, "r²SCAN": -3.3}, "relaxation_volume_with_the_Fermi_level_at_the_conduction_band_Å3": {"HSE06": -11.8, "DD-r²SCAN": -12.6, "r²SCAN": -12.8}, "slopes_of_the_formation_energy": {"meV_per_%_of_biaxial_strain": {"(0 0 1)": {"HSE06": -208, "DD-r²SCAN": -210, "r²SCAN": -195}}, "meV_per_%_of_strain_under_uniaxial_stress": {"[1 0 0]": {"HSE06": -52, "DD-r²SCAN": -45, "r²SCAN": -42}}}}], "levels": [{"transition": "(-1/-3)", "above_the_valence_band_eV": {"HSE06": 2.05, "DD-r²SCAN": 2.41, "r²SCAN": 0.97}, "growth_of_its_distance_from_the_valence_band_meV_per_GPa": {"HSE06": -3, "DD-r²SCAN": -2, "r²SCAN": -5}, "growth_of_its_distance_from_the_conduction_band_meV_per_GPa": {"HSE06": 26, "DD-r²SCAN": 25, "r²SCAN": 25}}], "agreement_of_the_methods": "Each of the defect's volumes and slopes has 3 methods. Of the 10 that aren't close to zero, they differ on the sign of 1 (the volume of the charge -1), and their range is a median 20% of the largest size. They agree on the order of the charges' volumes.", "series_in_HSE06": {"hydrostatic_pressure": {"volume_change_%": [-1.5, 0.0, 1.5], "pressure_GPa": [2.68, 0.0, -2.45], "band_gap_eV": [3.092, 3.032, 2.974], "charge_-1": {"change_in_formation_energy_meV": [-20, 0, -25], "mean_distance_from_an_empty_site_of_Zn_to_its_neighbours_less_any_that_has_left_its_site_Å": [2.117, 2.149, 2.182]}, "charge_-3": {"change_in_formation_energy_meV": [-46, 0, -4], "mean_distance_from_an_empty_site_of_Zn_to_its_neighbours_Å": [2.131, 2.163, 2.196]}, "(-1/-3)_above_the_valence_band_eV": [2.039, 2.052, 2.063]}, "biaxial_strain_on_(0 0 1)": {"strain_%": [-2.0, -1.0, 0.0, 1.0, 2.0], "stress_GPa": [-5.47, -2.64, 0.0, 2.47, 4.77], "volume_change_per_unit_strain": 0.71, "band_gap_eV": [3.303, 3.166, 3.032, 2.904, 2.783], "rise_of_the_valence_top_beyond_its_mean_slope_meV": [0, 0, 0, -1, -5], "charge_-1": {"change_in_formation_energy_meV": [330, 181, 0, -210, -447], "mean_distance_from_an_empty_site_of_Zn_to_its_neighbours_less_any_that_has_left_its_site_Å": [2.128, 2.139, 2.149, 2.16, 2.171]}, "charge_-3": {"change_in_formation_energy_meV": [348, 196, 0, -232, -485], "mean_distance_from_an_empty_site_of_Zn_to_its_neighbours_Å": [2.152, 2.158, 2.163, 2.167, 2.173]}, "(-1/-3)_above_the_valence_band_eV": [2.061, 2.06, 2.052, 2.041, 2.034]}, "uniaxial_stress_along_[1 0 0]": {"strain_%": [-1.0, 0.0, 1.0], "stress_GPa": [-1.73, 0.0, 1.7], "volume_change_per_unit_strain": 0.24, "band_gap_eV": [3.063, 3.032, 3.002], "charge_-1": {"change_in_formation_energy_meV": [59, 0, -70], "mean_distance_from_an_empty_site_of_Zn_to_its_neighbours_less_any_that_has_left_its_site_Å": [2.143, 2.149, 2.155]}, "charge_-3": {"change_in_formation_energy_meV": [50, 0, -58], "mean_distance_from_an_empty_site_of_Zn_to_its_neighbours_Å": [2.16, 2.163, 2.166]}, "(-1/-3)_above_the_valence_band_eV": [2.048, 2.052, 2.058]}}, "run_times": ["HSE06 relaxation and search for lower states of the perfect supercell, in the DFT code (168 atoms): 39 s on one H100.", "HSE06 relaxation and search for lower states, in the DFT code (166 atoms): 42 s on one H200.", "HSE06 relaxations and searches for lower states under strain of the perfect supercell, in the DFT code, 3 runs (168 atoms): 62 to 110 s each on one H200.", "HSE06 relaxations and searches for lower states under strain, in the DFT code, 2 runs (166 atoms): 260 to 273 s each on one H200.", "HSE06 relaxation and search for lower states, in the DFT code (166 atoms): 48 s on one H100.", "DD-r²SCAN relaxation and search for lower states of the perfect supercell, in the DFT code (168 atoms): 48 s on one H200.", "DD-r²SCAN relaxation and search for lower states, in the DFT code, 2 runs (166 atoms): 59 to 64 s each on one H200.", "r²SCAN relaxation and search for lower states of the perfect supercell, in the DFT code (168 atoms): 88 s on 16 vCPUs (AMD EPYC).", "r²SCAN relaxation and search for lower states, in the DFT code, 2 runs (166 atoms): 228 to 238 s each on 16 vCPUs (AMD EPYC, Intel Xeon)."]}